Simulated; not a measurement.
{"title": "Ordered monolayers of R–SH (R = 1H,1H,2H,2H-perfluorodecyl) on bare Ru(0001)", "method": "Plane-wave PAW DFT in VASP 6.6.1, at 0 K with no vibrations. rev-vdW-DF2 relaxed the structures, and r²SCAN+rVV10, optB88-vdW and BEEF-vdW are single points on those. The three vdW-DFs use VASP's recommended PAW datasets at 500 eV, and r²SCAN+rVV10 harder ones at 600 eV. The single points have real-space projectors, a dipole correction and on a metal a finer mesh of k-points than the relaxations. Smearing is Gaussian, of 0.15 eV on a metal and otherwise 0.03, and energies are extrapolated to none. At each density, rigid molecules with extended chains were packed from random starts, the learned potential PET-MAD-S with D3 relaxed and varied the best of those, and DFT relaxed the lowest few. The free molecule is the lowest of up to four conformers, with its chain extended.", "known_errors": "This kind of calculation missed our marks against measured monolayers, each of which was compared at its measured density, or else at the one with the lowest energy per molecule. For 33 layers the change of work function was off by 0.5 to 0.6 eV (69 to 87%, by the functional), mostly too negative, which is about as poor as guessing one value. Only 8 of those were measured from a clean face, and there rev-vdW-DF2 was off by 0.4 eV (56%). The tilts of 22 were off by 23° (109%), mostly too large. The thicknesses of 13 were off by 18%, and the densities of 18 by 19%, both mostly too small. The energies are unchecked. A second, harder search of 55 random layers found a packing over 0.1 eV lower for 3 of them, by up to 0.3 eV (16%). It moved their changes of work function, which depend strongly on the packing, by about 0.14 eV (12%) on average, and by up to 1.6 eV. Finer k-points moved 16 layers' energies by at most 0.02 eV (0.3% on average). The layer is a perfect crystal with at most three molecules in its cell, on a flat face. So small a cell can space the heads unevenly, which overstates a layer's crowding. A real layer has disordered chains, domains and pinholes, and may rebuild the face, as thiolates do on Cu, Ag and Au by binding adatoms. The search started from the stated form of the head, with acidic protons free to move, so another form may be lower. No barrier to forming the layer, or to its falling apart, was calculated. The energies leave out the entropy that a gas loses on binding, and any solvent, so they don't by themselves say which density forms. ", "face": {"name": "bare Ru(0001)", "made": "The slab was cut from the bulk crystal, with 4 atomic layers. The lowest 2 are held at the bulk's places. It keeps the lattice constants of r²SCAN+rVV10, and was relaxed again in each layer's own cell."}, "molecule": {"formula": "C₁₀H₅F₁₇S", "smiles": "SCCC(F)(F)C(F)(F)C(F)(F)C(F)(F)C(F)(F)C(F)(F)C(F)(F)C(F)(F)F", "R": "1H,1H,2H,2H-perfluorodecyl"}, "equation": "R–SH → RS* + ½ H₂", "notation": "* marks what is on the face, and a negative energy is downhill from the clean face and the gas. A tilt is from the face's normal, and the thickness runs from the clean face's highest atom to each molecule's highest, both other than H, and is averaged over the cell's molecules. The change of work function is that of the vacuum level over the face, against that under the slab.", "layers": [{"molecules_per_nm²": 3.17, "area_per_molecule_Å²": 31.5, "molecules_in_the_cell": 2, "k_points": "5×6", "energy_of_the_equation_per_molecule_eV": {"rev-vdW-DF2": -2.8, "r²SCAN+rVV10": -3.17, "optB88-vdW": -3.17, "BEEF-vdW": -2.51}, "energy_per_area_in_rev-vdW-DF2_eV_per_nm²": -8.9, "change_of_work_function_eV": {"rev-vdW-DF2": -0.4, "r²SCAN+rVV10": -0.39, "optB88-vdW": -0.34, "BEEF-vdW": -0.2}, "work_function_of_the_clean_slab_eV": {"rev-vdW-DF2": 5.34, "r²SCAN+rVV10": 5.17, "optB88-vdW": 5.32, "BEEF-vdW": 5.23}, "tilt_of_each_tail_degrees": [42, 36], "thickness_Å": 13.0, "gauche_bonds_within_the_cell's_tails": 1, "each_molecule's_bonds_to_the_face_Å": ["S–Ru 2.29, S–Ru 2.32, S–Ru 2.33", "S–Ru 2.32, S–Ru 2.32, S–Ru 2.56"], "packings_relaxed_with_the_potential": 80, "DFT's_other_packings_above_it_eV_per_molecule": [0.02, 0.08]}, {"molecules_per_nm²": 2.65, "area_per_molecule_Å²": 37.8, "molecules_in_the_cell": 1, "k_points": "6×8", "energy_of_the_equation_per_molecule_eV": {"rev-vdW-DF2": -2.87, "r²SCAN+rVV10": -3.19, "optB88-vdW": -3.19, "BEEF-vdW": -2.65}, "energy_per_area_in_rev-vdW-DF2_eV_per_nm²": -7.6, "change_of_work_function_eV": {"rev-vdW-DF2": -1.03, "r²SCAN+rVV10": -1.02, "optB88-vdW": -0.99, "BEEF-vdW": -0.86}, "work_function_of_the_clean_slab_eV": {"rev-vdW-DF2": 5.35, "r²SCAN+rVV10": 5.18, "optB88-vdW": 5.33, "BEEF-vdW": 5.24}, "tilt_of_each_tail_degrees": [51], "thickness_Å": 11.8, "gauche_bonds_within_the_cell's_tails": 0, "each_molecule's_bonds_to_the_face_Å": ["S–Ru 2.29, S–Ru 2.30, S–Ru 2.35"], "packings_relaxed_with_the_potential": 57, "DFT's_other_packings_above_it_eV_per_molecule": [0.02, 0.05]}, {"molecules_per_nm²": 2.27, "area_per_molecule_Å²": 44.1, "molecules_in_the_cell": 1, "k_points": "7×7", "energy_of_the_equation_per_molecule_eV": {"rev-vdW-DF2": -2.81, "r²SCAN+rVV10": -3.15, "optB88-vdW": -3.1, "BEEF-vdW": -2.51}, "energy_per_area_in_rev-vdW-DF2_eV_per_nm²": -6.4, "change_of_work_function_eV": {"rev-vdW-DF2": -0.36, "r²SCAN+rVV10": -0.37, "optB88-vdW": -0.33, "BEEF-vdW": -0.21}, "work_function_of_the_clean_slab_eV": {"rev-vdW-DF2": 5.34, "r²SCAN+rVV10": 5.16, "optB88-vdW": 5.32, "BEEF-vdW": 5.23}, "tilt_of_each_tail_degrees": [56], "thickness_Å": 10.7, "gauche_bonds_within_the_cell's_tails": 0, "each_molecule's_bonds_to_the_face_Å": ["S–Ru 2.30, S–Ru 2.30, S–Ru 2.36"], "packings_relaxed_with_the_potential": 55, "DFT's_other_packings_above_it_eV_per_molecule": [0.01, 0.15]}], "between_the_densities": {"molecules_per_nm²_with_the_lowest_energy_per_molecule": {"rev-vdW-DF2": 2.65, "r²SCAN+rVV10": 2.65, "optB88-vdW": 2.65, "BEEF-vdW": 2.65}, "one_density_is_within_0.05_eV_of_the_lowest_in_every_method": true, "energy_of_each_added_molecule_eV": {"from 2.27 to 2.65 per nm²": {"rev-vdW-DF2": -3.2, "r²SCAN+rVV10": -3.4, "optB88-vdW": -3.7, "BEEF-vdW": -3.5}, "from 2.65 to 3.17 per nm²": {"rev-vdW-DF2": -2.5, "r²SCAN+rVV10": -3.1, "optB88-vdW": -3.1, "BEEF-vdW": -1.8}}, "note": "An added molecule's energy is a small difference between two layers, which magnifies their errors several times."}, "structure_of_one_layer": {"molecules_per_nm²": 3.17, "cell_Å": [[-8.091, -4.671, 0.0], [1.348, -7.007, 0.0], [0.0, 0.0, 42.0]], "atoms_Å": ["Ru -5.39 -7.79 1.00 held", "Ru -4.05 -8.56 3.13 held", "Ru -5.39 -7.78 5.27", "Ru -4.07 -8.53 7.33", "Ru -6.74 -5.45 1.00 held", "Ru -5.39 -6.23 3.13 held", "Ru -6.74 -5.46 5.24", "Ru -5.36 -6.25 7.38", "Ru -4.05 -5.45 1.00 held", "Ru -2.70 -6.23 3.13 held", "Ru -4.04 -5.45 5.27", "Ru -2.69 -6.28 7.33", "Ru -5.39 -3.11 1.00 held", "Ru -4.05 -3.89 3.13 held", "Ru -4.04 -10.13 5.29", "Ru -4.05 -3.89 7.36", "Ru -1.35 -5.45 1.00 held", "Ru 0.00 -6.23 3.13 held", "Ru -1.34 -5.45 5.27", "Ru -0.03 -6.19 7.33", "Ru -2.70 -3.11 1.00 held", "Ru -1.35 -3.89 3.13 held", "Ru -2.70 -3.11 5.24", "Ru -1.29 -3.92 7.40", "Ru -2.70 -7.79 1.00 held", "Ru -2.70 -1.56 3.13 held", "Ru -2.69 -7.78 5.26", "Ru -1.34 -8.50 7.36", "Ru 0.00 -3.11 1.00 held", "Ru -6.74 -8.56 3.13 held", "Ru -0.00 -3.12 5.28", "Ru -6.72 -8.61 7.33", "Ru -1.35 -0.78 1.00 held", "Ru 0.00 -1.56 3.13 held", "Ru -0.00 -7.78 5.26", "Ru 0.02 -1.55 7.34", "Ru -6.74 -10.12 1.00 held", "Ru -6.74 -3.89 3.13 held", "Ru -6.73 -10.13 5.28", "Ru -5.39 -10.86 7.38", "S -2.68 -3.05 9.04", "C -2.59 -2.57 10.83", "C -2.07 -1.14 11.02", "C -1.85 -0.90 12.50", "F -0.97 -1.85 13.00", "F -3.04 -1.09 13.17", "C -1.27 0.50 12.89", "F -1.99 1.48 12.27", "F 0.02 0.56 12.41", "C -1.27 0.78 14.44", "F -2.57 0.78 14.86", "F -0.60 -0.25 15.05", "C -0.61 2.13 14.91", "F -1.29 3.15 14.32", "F 0.69 2.16 14.49", "C -0.64 2.32 16.47", "F -1.92 2.18 16.91", "F 0.13 1.34 17.04", "C -0.10 3.71 16.98", "F 1.18 3.88 16.52", "F -0.89 4.70 16.47", "C -0.08 3.86 18.54", "F 0.77 2.93 19.07", "F -1.33 3.64 19.03", "C 0.39 5.26 19.07", "F -0.46 6.23 18.69", "F 0.42 5.21 20.42", "F 1.63 5.55 18.62", "H -1.95 -3.32 11.31", "H -3.61 -2.68 11.21", "H -2.78 -0.41 10.62", "H -1.12 -0.99 10.48", "S -6.73 -5.70 9.16", "C -6.67 -6.83 10.67", "C -5.26 -7.11 11.15", "C -4.55 -5.93 11.80", "F -4.92 -4.74 11.21", "F -3.19 -6.05 11.60", "C -4.78 -5.78 13.35", "F -4.17 -6.84 13.96", "F -6.12 -5.87 13.59", "C -4.24 -4.44 13.96", "F -2.95 -4.27 13.54", "F -5.01 -3.42 13.45", "C -4.28 -4.33 15.53", "F -3.51 -5.33 16.05", "F -5.57 -4.50 15.93", "C -3.74 -2.96 16.08", "F -2.46 -2.79 15.64", "F -4.52 -1.96 15.57", "C -3.74 -2.82 17.64", "F -5.02 -2.99 18.09", "F -2.95 -3.80 18.17", "C -3.21 -1.43 18.16", "F -3.98 -0.43 17.64", "F -1.92 -1.26 17.74", "C -3.22 -1.26 19.71", "F -2.46 -2.19 20.32", "F -2.72 -0.03 20.00", "F -4.48 -1.33 20.21", "H -7.15 -7.76 10.34", "H -7.28 -6.35 11.45", "H -4.63 -7.41 10.29", "H -5.26 -7.95 11.87"]}, "run_times": ["rev-vdW-DF2 relaxation of a molecule in VASP, with the learned potential PET-MAD-S choosing the steps, 2 runs (33 atoms): 560 to 885 s each on 32 vCPUs (AMD EPYC).", "single points of a molecule in VASP, in rev-vdW-DF2, optB88-vdW, BEEF-vdW (33 atoms): 979 s on 32 vCPUs (AMD EPYC).", "single points of a molecule in VASP, in r²SCAN+rVV10 (33 atoms): 434 s on 32 vCPUs (AMD EPYC).", "rev-vdW-DF2 relaxation of a molecule in VASP, with the learned potential PET-MAD-S choosing the steps (2 atoms): 160 s on 8 vCPUs (AMD EPYC).", "single points of a molecule in VASP, in rev-vdW-DF2, optB88-vdW, BEEF-vdW (2 atoms): 206 s on 8 vCPUs (AMD EPYC).", "single points of a molecule in VASP, in r²SCAN+rVV10 (2 atoms): 183 s on 8 vCPUs (AMD EPYC).", "search over packings with the learned potential PET-MAD-S and D3 (104 atoms): 752 s on 32 vCPUs (AMD EPYC).", "rev-vdW-DF2 relaxation in VASP, with the learned potential PET-MAD-S choosing the steps, 9 runs (56 to 104 atoms): 5,346 to 34,742 s each on 32 vCPUs (AMD EPYC, Intel Xeon).", "rev-vdW-DF2 relaxation in VASP, with the learned potential PET-MAD-S choosing the steps, 7 runs (24 to 40 atoms): 1,197 to 13,200 s each on 16 vCPUs (AMD EPYC).", "single points in VASP, in rev-vdW-DF2, optB88-vdW, BEEF-vdW, 4 runs (56 to 104 atoms): 4,017 to 10,988 s each on 32 vCPUs (AMD EPYC, Intel Xeon).", "single points in VASP, in rev-vdW-DF2, optB88-vdW, BEEF-vdW, 4 runs (24 to 40 atoms): 4,356 to 14,308 s each on 16 vCPUs (AMD EPYC).", "single points in VASP, in r²SCAN+rVV10, 6 runs (24 to 104 atoms): 5,259 to 10,846 s each on 32 vCPUs (AMD EPYC, Intel Xeon).", "single points in VASP, in rev-vdW-DF2, with spin, 3 runs (56 to 104 atoms): 1,218 to 4,059 s each on 32 vCPUs (AMD EPYC, Intel Xeon).", "search over packings with the learned potential PET-MAD-S and D3, 2 runs (56 to 60 atoms): 247 to 311 s each on 16 vCPUs (AMD EPYC)."]}